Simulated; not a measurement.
{"material": "R-3m B₆O(01-12) on I4₁/amd TiO₂(112)", "family": "junctions of semiconductors and insulators", "design": {"substrate": "TiO2 I4_1/amd", "film": "B6O", "fit": 1}, "method": "One abrupt interface between two stoichiometric slabs in vacuum, at 0 K, with the film strained to the substrate. Indices are on the axes of each space group's standard setting. Each crystal was relaxed beforehand in r²SCAN+rVV10 in VASP. The learned potential PET-MAD ranked its faces and endings, and with D3 chose the arrangement, and but for magnetic metals and some other magnets set the film's thinning and inner displacements and each slab's far face, which DFT holds as they are. r²SCAN+rVV10 in our DFT code (PAW, 480 eV, dipole correction) relaxed up to 6 Å on each side of the interface, and the same atoms of each slab alone, for up to three pairs of endings. The values are those of the pair with the highest work of separation less the cost of its two cuts, which is the potential's less what the bare slabs gain in DFT. Band edges are those of the unstrained bulk crystals in HSE06, plus any spin–orbit shift from r²SCAN in VASP, lined up by the atoms' potentials in each slab's middle, and followed to the interface along any field there.", "check_against_measurements": {"summary": "The valence offsets were compared with published measurements on 103 pairs, whatever face was measured, and the conduction offsets on 40, many of them derived from measured gaps. They were 0.91 and 0.93 eV off (root mean square). Half of the valence offsets were within 0.38 eV, but 19 missed by over 1 eV, and the worst by 3.9 eV. Sorted afterwards, those with a face that is said to be made neutral by a partly filled plane, or with a warning of a field, did no better than predicting no change, and those with a gap of over 6 eV were about 1.2 eV off. The work and the dipole are unchecked. About a fifth of the library was added after this comparison: most of its magnets, ordered alloys and semimetals, every crystal of over 24 atoms, and those with Pr, Nd or a noble gas.", "properties": {"valence offset": {"bar": "missed, with a mean error in a change of 0.92 eV, against a bar of 0.35 and 1.76 for predicting no change", "least_change_taken_as_resolved": "0.95 eV"}, "conduction offset": {"bar": "missed, with a mean error in a change of 0.70 eV, against a bar of 0.35 and 1.42 for predicting no change", "least_change_taken_as_resolved": "0.95 eV"}}}, "known_limit": "Our DFT code often warns that a k-mesh, which is shifted off Γ, lacks the crystal's symmetry. For 107 bulk crystals with that warning, the HSE06 gaps were within 0.1 eV of VASP's. Its effect on the slabs is untested.", "warnings": ["Nothing tests how far the two crystals would react in time, or whether this interface could be grown. Other faces, endings or oxygen contents can give very different values."], "caution": "Some of these results are doubtful; see the notes after them.", "substrate": {"formula": "TiO2", "space_group": "I4_1/amd", "lattice_lengths_A": [3.785, 3.785, 9.516], "face": "(112)", "cells_in_the_ending": 1, "outer_planes_before_relaxing": "O₂, Ti₂ at 1.0 Å, O₂ at 1.9 Å, O₂ at 2.3 Å", "on_the_relaxed_bare_face": "each element's outermost atom lies at a depth of 0.0 Å for O and 1.0 Å for Ti", "hse06_gap_eV": 3.59, "r2scan_rvv10_gap_without_spin_orbit_coupling_eV": 2.48, "spin_orbit_coupling_included": false, "bare_ionisation_energy_eV": 8.77, "bare_electron_affinity_eV": 5.18}, "film": {"formula": "B6O", "space_group": "R-3m", "lattice_lengths_A": [5.373, 5.373, 12.259], "face": "(01-12)", "cells_in_the_ending": 1, "outer_planes_before_relaxing": "B₃, O at 0.6 Å, B₂ at 1.0 Å, B₂ at 1.5 Å", "on_the_relaxed_bare_face": "each element's outermost atom lies at a depth of 0.0 Å for B and 0.5 Å for O", "note": "The lattice lengths are the unstrained crystal's, and the bare levels the strained film's.", "hse06_gap_eV": 2.8, "r2scan_rvv10_gap_without_spin_orbit_coupling_eV": 2.11, "spin_orbit_coupling_included": false, "bare_ionisation_energy_eV": 6.54, "bare_electron_affinity_eV": 3.74}, "fit": "1 cell of B₆O(01-12) on 1 of TiO₂(112), with [01-1-1] along [1-10], in 29.2 Å² and 118 atoms; the film is strained by +4.3% and +1.6% in the plane and −1.3% along its normal", "values": {"valence_offset_eV": 2.99, "conduction_offset_eV": 2.2, "work_of_separation_J_per_m2": 2.37, "shortest_distance_across_A": 1.41, "interface_dipole_eV": 0.76, "alignment": "staggered (type II), with the lower conduction edge in TiO₂ and the higher valence edge in B₆O"}, "standard_errors": {"valence_offset_eV": 0.2, "conduction_offset_eV": 0.2, "interface_dipole_eV": 0.2}, "definitions": {"valence_offset_eV": "The film's valence edge less the substrate's.", "conduction_offset_eV": "The film's conduction edge less the substrate's.", "work_of_separation_J_per_m2": "The energy to part the interface into two relaxed slabs, with the film still strained.", "shortest_distance_across_A": "The shortest distance between an atom of the substrate and one of the film.", "interface_dipole_eV": "How far joining raises the film's levels against the substrate's, from where a common vacuum level puts them.", "standard_errors": "Rough allowances for tied endings, a field in a slab, charge in r²SCAN's bands or a semimetal's gap on the k-mesh. They aren't statistical, and leave out the method's own error."}, "search": ["the learned potential PET-MAD, with D3's dispersion, relaxed 32 placings, and has a work of separation of 2.90 J/m² for this one", "TiO₂ ends, before relaxing and in one cell of its face, in O₂, Ti₂ at 1.0 Å, O₂ at 1.9 Å, O₂ at 2.3 Å", "B₆O ends, before relaxing and in one cell of its face, in B₃, O at 0.6 Å, B₂ at 1.0 Å, B₂ at 1.5 Å"], "other_endings": [], "bonding": "shortest distance across 1.41 Å (B–O, the film's atom first); contacts within 1.17 times their covalent radii and 0.7 Å of both atoms' shortest: B–O 6.8 per nm² at 1.41–1.46 Å, B–Ti 3.4 per nm² at 2.32 Å", "structure": {"cell_A": [[5.353, 0.0, 0.0], [0.0, 5.459, 0.0], [0.0, 0.0, 50.4]], "symbols": "O O Ti Ti O O O O Ti Ti O O O O Ti Ti O O O O Ti Ti O O O O Ti Ti O O O O Ti Ti O O O O Ti Ti O O O O Ti Ti O O B B B O B B B B B B O B B B B B B O B B B B B B O B B B B B B O B B B B B B O B B B B B B O B B B B B B O B B B B B B O B B B B B B O B B B", "substrate_atoms": 48, "positions_from_the_learned_potential_A": [[4.09, 4.95, 6.92], [5.28, 2.22, 6.92], [4.23, 1.0, 7.9], [5.14, 3.73, 7.9], [0.07, 0.15, 8.9], [3.95, 2.88, 8.9], [1.33, 3.52, 9.16], [2.68, 0.79, 9.16], [1.42, 5.18, 10.18], [2.59, 2.45, 10.18], [2.69, 4.19, 11.15], [1.33, 1.46, 11.15], [3.99, 2.12, 11.53], [0.02, 4.85, 11.53], [4.01, 3.83, 12.5], [5.35, 1.1, 12.5], [5.35, 2.83, 13.47], [4.01, 0.1, 13.47], [1.34, 0.79, 13.86], [2.68, 3.52, 13.86], [1.34, 2.52, 14.83], [2.68, 5.25, 14.83], [2.68, 1.52, 15.8], [1.34, 4.25, 15.8], [4.01, 4.94, 16.19], [5.35, 2.21, 16.19], [4.01, 1.21, 17.16], [5.35, 3.94, 17.16], [5.35, 0.21, 18.13], [4.01, 2.94, 18.13], [1.34, 3.62, 18.52], [2.68, 0.9, 18.52], [1.34, 5.35, 19.49], [2.68, 2.62, 19.49], [2.63, 4.35, 20.53], [1.34, 1.6, 20.47], [3.92, 2.3, 20.94], [5.24, 5.11, 20.81], [4.03, 4.1, 21.82], [0.02, 1.36, 21.79], [0.14, 3.1, 22.53], [4.24, 0.35, 22.99], [1.39, 1.04, 23.28], [2.7, 3.98, 23.31], [1.41, 2.85, 23.98], [2.85, 0.29, 24.21], [2.76, 1.96, 25.2], [0.27, 3.73, 24.96], [2.24, 3.74, 43.48], [3.63, 4.54, 43.22], [3.63, 2.93, 43.23], [1.54, 1.01, 42.92], [2.12, 5.24, 42.57], [2.12, 2.23, 42.57], [4.77, 3.74, 42.15], [1.13, 3.74, 42.12], [3.72, 2.29, 41.63], [3.72, 5.18, 41.63], [4.34, 1.0, 41.21], [2.14, 2.85, 40.87], [2.14, 4.61, 40.87], [3.7, 3.73, 40.62], [5.13, 1.0, 39.95], [1.35, 1.9, 39.71], [1.34, 0.11, 39.71], [4.48, 3.73, 39.33], [5.11, 2.43, 38.92], [5.11, 5.04, 38.92], [2.31, 1.0, 38.48], [4.09, 1.0, 38.45], [1.29, 5.04, 38.01], [1.28, 2.43, 38.01], [1.91, 3.73, 37.58], [5.06, 0.11, 37.22], [5.06, 1.89, 37.22], [1.28, 1.0, 36.96], [2.7, 3.73, 36.31], [4.27, 4.63, 36.05], [4.27, 2.84, 36.05], [2.06, 1.0, 35.68], [2.69, 5.16, 35.26], [2.69, 2.31, 35.26], [5.24, 3.73, 34.82], [1.67, 3.73, 34.79], [4.22, 2.31, 34.35], [4.22, 5.16, 34.35], [4.85, 1.0, 33.93], [2.65, 2.84, 33.57], [2.64, 4.62, 33.56], [4.22, 3.73, 33.31], [0.28, 1.0, 32.65], [1.85, 1.9, 32.39], [1.85, 0.11, 32.39], [5.0, 3.73, 32.03], [0.27, 2.43, 31.6], [0.27, 5.04, 31.61], [2.82, 1.0, 31.17], [4.61, 1.0, 31.13], [1.8, 5.04, 30.7], [1.8, 2.43, 30.7], [2.42, 3.73, 30.27], [0.21, 0.11, 29.92], [0.21, 1.9, 29.92], [1.78, 1.0, 29.65], [3.2, 3.73, 28.99], [4.76, 4.62, 28.77], [4.77, 2.85, 28.77], [2.56, 1.0, 28.37], [3.19, 5.15, 27.93], [3.2, 2.3, 27.97], [0.4, 3.73, 27.58], [2.17, 3.73, 27.47], [4.77, 2.25, 27.11], [4.74, 5.22, 27.07], [5.31, 1.0, 26.68], [3.23, 2.82, 26.29], [3.2, 4.6, 26.22], [4.79, 3.74, 26.09]], "relaxed_positions_A": [[4.09, 4.95, 6.92], [5.28, 2.22, 6.92], [4.23, 1.0, 7.9], [5.14, 3.73, 7.9], [0.07, 0.15, 8.9], [3.95, 2.88, 8.9], [1.33, 3.52, 9.16], [2.68, 0.79, 9.16], [1.42, 5.18, 10.18], [2.59, 2.45, 10.18], [2.69, 4.19, 11.15], [1.33, 1.46, 11.15], [3.99, 2.12, 11.53], [0.02, 4.85, 11.53], [4.01, 3.83, 12.5], [5.35, 1.1, 12.5], [5.35, 2.83, 13.47], [4.01, 0.1, 13.47], [1.34, 0.79, 13.86], [2.68, 3.52, 13.86], [1.34, 2.52, 14.83], [2.68, 5.25, 14.83], [2.68, 1.52, 15.8], [1.34, 4.25, 15.8], [4.01, 4.94, 16.19], [5.35, 2.21, 16.19], [4.01, 1.21, 17.16], [5.35, 3.94, 17.16], [5.35, 0.21, 18.13], [4.01, 2.94, 18.13], [1.34, 3.62, 18.52], [2.68, 0.9, 18.52], [1.34, 5.35, 19.49], [2.68, 2.62, 19.49], [2.64, 4.36, 20.5], [1.35, 1.61, 20.46], [3.93, 2.31, 20.92], [5.26, 5.11, 20.8], [4.02, 4.1, 21.82], [0.03, 1.36, 21.82], [0.16, 3.11, 22.52], [4.21, 0.36, 22.96], [1.37, 1.05, 23.29], [2.7, 3.98, 23.27], [1.42, 2.86, 23.98], [2.85, 0.28, 24.24], [2.77, 1.97, 25.18], [0.26, 3.74, 24.94], [2.23, 3.74, 43.49], [3.62, 4.55, 43.23], [3.62, 2.93, 43.23], [1.52, 1.01, 42.93], [2.11, 5.24, 42.57], [2.11, 2.24, 42.57], [4.75, 3.74, 42.16], [1.11, 3.74, 42.13], [3.7, 2.29, 41.64], [3.7, 5.19, 41.64], [4.32, 1.01, 41.22], [2.12, 2.86, 40.88], [2.12, 4.62, 40.88], [3.68, 3.74, 40.63], [5.11, 1.01, 39.95], [1.33, 1.91, 39.71], [1.33, 0.11, 39.71], [4.46, 3.74, 39.34], [5.09, 2.43, 38.92], [5.09, 5.05, 38.93], [2.29, 1.01, 38.49], [4.07, 1.01, 38.45], [1.27, 5.04, 38.02], [1.27, 2.43, 38.02], [1.9, 3.74, 37.59], [5.05, 0.12, 37.23], [5.05, 1.9, 37.23], [1.26, 1.01, 36.97], [2.68, 3.74, 36.31], [4.25, 4.63, 36.06], [4.25, 2.84, 36.05], [2.05, 1.01, 35.69], [2.68, 5.16, 35.27], [2.68, 2.32, 35.27], [5.22, 3.74, 34.83], [1.65, 3.74, 34.8], [4.21, 2.31, 34.36], [4.2, 5.16, 34.36], [4.83, 1.01, 33.94], [2.63, 2.85, 33.57], [2.63, 4.63, 33.57], [4.2, 3.74, 33.31], [0.26, 1.01, 32.66], [1.84, 1.9, 32.4], [1.83, 0.11, 32.4], [4.98, 3.74, 32.03], [0.26, 2.43, 31.61], [0.26, 5.05, 31.61], [2.81, 1.01, 31.18], [4.59, 1.01, 31.14], [1.79, 5.04, 30.7], [1.78, 2.43, 30.7], [2.4, 3.74, 30.27], [0.2, 0.12, 29.92], [0.21, 1.9, 29.92], [1.77, 1.01, 29.65], [3.19, 3.74, 28.99], [4.75, 4.64, 28.76], [4.75, 2.85, 28.76], [2.55, 1.0, 28.37], [3.18, 5.16, 27.93], [3.2, 2.3, 27.97], [0.39, 3.74, 27.56], [2.17, 3.73, 27.46], [4.76, 2.25, 27.09], [4.74, 5.23, 27.05], [5.3, 1.01, 26.63], [3.23, 2.82, 26.27], [3.2, 4.6, 26.23], [4.78, 3.74, 26.07]], "largest_force_eV_per_A": 0.024}, "notes_on_the_results": {"warnings": ["The slab of TiO₂ carries a field, by which its levels are put 0.15 eV lower at the interface than in its middle. The values are less sure for that.", "The slab of B₆O carries a field, by which its levels are put 0.14 eV higher at the interface than in its middle. The values are less sure for that.", "In r²SCAN's narrower gaps the two crystals' bands overlap, so charge that passes between them may make the offsets too small.", "The joined cell has rearranged, moving an atom of O in TiO₂ by 1.3 Å, and another search could end elsewhere.", "The crystals have begun to react or mix, and the values include that. These atoms have lost at least half of their shortest bonds to their own crystal, and are bonded to the other: 1 O of TiO₂ (from Ti to B)."]}, "run_times": ["structure search with the learned potential PET-MAD and D3 (118 atoms): 359 s on 16 vCPUs (AMD EPYC).", "r²SCAN+rVV10 potentials and edges of a bulk crystal in our DFT code, 2 runs (6 to 14 atoms): 4 to 7 s each on 16 vCPUs (AMD EPYC, Intel Xeon).", "HSE06 band edges of a bulk crystal in our DFT code, 2 runs (6 to 14 atoms): 8 s each on 16 vCPUs (AMD EPYC, Intel Xeon).", "r²SCAN+rVV10 relaxation of a slab in our DFT code, 3 runs (48 to 118 atoms): 44 to 498 s each on 16 vCPUs (Intel Xeon).", "r²SCAN+rVV10 single point of a slab in our DFT code, 3 runs (48 to 118 atoms): 22 to 78 s each on 16 vCPUs (AMD EPYC, Intel Xeon)."]}